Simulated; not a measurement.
{"formula": "FrSr2Nb3O10", "space_group": "P4/mmm", "property": "orbital make-up of the electronic states", "method": {"name": "r²SCAN, with Löwdin's projections of the states", "program": "our DFT code", "known_error": "In our tests on 61 crystals, our DFT code and VASP agreed within 0.05 eV on a centre and 1 point on a share nine times in ten, but another choice of orbitals often changes a share by 10 to 60% of itself, and typically moves a centre by 0.1 eV, or by 0.3 for an early metal's d and 0.7 for a metal's p."}, "notes": ["Our DFT code projects the states on free atoms' orbitals, made orthogonal by Löwdin's method, and our own script averages over energy, so counts and shares are approximate.", "A shell's centre is the mean energy of the middle 80% of its filled states, over all its element's atoms, and its marks are the means around their 10% and 90% points. Its count includes its share of the bonds, so a formally empty shell has one too.", "What a shell has below the lowest energy that is counted, as in the 2s bands of N, O and F, is left out, so its count can be short.", "Energies are from the valence-band top, and states are counted down to −12 eV. A shell may have gaps between its marks, so its centre is a mean and needn't be a level. Weight in a distant band can pull a mark far out, and the centre too.", "The shares of the highest filled and the lowest empty state are means over any states that are degenerate with them. Those within 0.3 eV can differ, since a flatter band nearby can outweigh that state.", "The rest of the states lies in shells that aren't named, such as most elements' outer s, or in no orbital, as between the atoms. Most metals' empty p shells aren't projected on, so their neighbours' counts and shares take in part of that weight.", "The empty d shell of Sr is projected on for the shares, and not for the counts.", "The d shell of Sr is wide enough to take in part of the neighbours' states, so its weight in the filled states can be too high.", "The values leave out spin–orbit coupling.", "The remaining notes are on the crystal's structure and ground state.", "Nearly all the compounds of Fr from which the hull is built are copies of like elements' compounds, so a missing competing phase is likelier than usual.", "The gap in r²SCAN is typically 20 to 30% too narrow, by our tests."], "values": {"filled_shells": {"Nb 4d": {"electrons_per_atom": 2.6, "centre_eV": -3.51, "lower_mark_eV": -4.9, "upper_mark_eV": -1.8}, "O 2p": {"electrons_per_atom": 5.0, "centre_eV": -2.11, "lower_mark_eV": -4.3, "upper_mark_eV": -0.6}}, "shares_within_0.3_eV_of_the_valence_band_top_percent": {"O 2p": 97, "Sr 4d": 1, "the rest": 1}, "shares_within_0.3_eV_of_the_conduction_band_bottom_percent": {"Nb 4d": 94, "O 2p": 4, "Sr 4d": 2}, "shares_of_the_highest_filled_state_percent": {"O 2p": 99, "the rest": 1}, "shares_of_the_lowest_empty_state_percent": {"Nb 4d": 98, "Sr 4d": 2}}, "structure": {"cell": {"a": 3.949, "c": 15.52}, "sites": [["Fr", "1a", 0, 0, 0], ["Sr", "2g", 0, 0, 0.3572], ["Nb", "1d", 0.5, 0.5, 0.5], ["Nb", "2h", 0.5, 0.5, 0.2203], ["O", "2e", 0, 0.5, 0.5], ["O", "2h", 0.5, 0.5, 0.1068], ["O", "2h", 0.5, 0.5, 0.3745], ["O", "4i", 0, 0.5, 0.2464]], "relaxed_in": "r²SCAN", "starting_structure": "a guess, made by putting other elements into another crystal's structure, with its cell estimated from like compounds, by learned potentials and a fit to DFT's volumes"}, "ground_state": {"method": "r²SCAN", "program": "our DFT code", "energy_above_hull_meV_per_atom": 0, "magnetic_order": "none"}, "run_times": {"this_property": ["Our DFT code, r²SCAN single point with density of states, 2 runs (16 atoms, 147 k-points, 784-point k-mesh for the density of states): 23 to 28 s each on 16 vCPUs (Intel Xeon).", "Of these, the runs added for the analysis of the shells (methods run: r²SCAN) used 7.5 vCPU-minutes.", "Of these, the runs added for the analysis of the band edges (methods run: r²SCAN) used 6.1 vCPU-minutes.", "A calculation may also rest on runs that weren't added for it."]}}